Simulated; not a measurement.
{"property": "nucleation of a metal on a surface: a small cluster, flat against heaped", "metal": "Mo", "atoms": 3, "substrate": "bare β-Mo₂N(001)", "series": ["Mo clusters on bare β-Mo₂N(001), by the number of atoms", "Clusters of 3 atoms on bare β-Mo₂N(001), by the metal", "Clusters of 3 Mo atoms, by the substrate"], "slab": "The slab was cut from the bulk crystal, with 4 atomic layers. The lowest 2 are held at the bulk's places. Its cell has 96 atoms. In r²SCAN+rVV10 this slab is slightly lower with weak magnetic moments, which may be an artefact of the functional.", "method": "Plane-wave PAW DFT, with a dipole correction, a 3×3 k-mesh and 0.15 eV of Gaussian smearing, from which the energies are extrapolated to none. PBEsol (cutoff 510 eV) chose the structures. r²SCAN+rVV10 (510 eV) and RPBE (510 eV) relaxed those again wherever they give a value, with no wider search. All are on r²SCAN+rVV10's lattice. In the DFT code each final energy had a search for lower electronic states with collinear spins, which doesn't try every magnetic order. There is no spin–orbit, zero-point or thermal term, and no vibrations were calculated. The free atom is in each method's lowest state, which needn't be the real atom's.", "search": "The learned potentials PET-MAD-S v1.6.0 and PET-OMat-S v1.0.0 (with D3) and a third one relaxed 370 random, grown and altered starts, and any that split or came within 4.3 Å of its periodic image was dropped. PBEsol at 450 eV on a 2×2 k-mesh shifted off Γ began to relax 9 of their low structures, and went on with 4, of which 3 had the full settings. A potential also chose some of the relaxations' steps, but every structure here ends on DFT's own forces (at most 0.06 eV/Å, or 0.08 in the other relaxed methods).", "definitions": "A cluster is heaped if an atom sits on top of others, or stands over 1.2 Å above one and clearly further from the slab, so an upright one counts. Any other is called flat, and can be tilted, puckered or even three-dimensional. Either may be a saddle. One under which a bond of the slab has parted counts apart, as reacted. Reactions, alloying and defects weren't searched for. But for their difference, the energies are of the lower of flat and heaped, and a positive binding is a gain.", "known_errors": "This method missed our own marks against measurements. In r²SCAN+rVV10, dimers' binding on metals had a median error of 47% (0.09 eV; always guessing the measured median gives 34%), too strong in 6 of 14, with the right sign in 10 of 11 changes over 0.1 eV. Lone atoms' binding, nearly all on metals, had a median error of 26% (0.53 eV; always guessing the measured median gives 15%), too strong in 21 of 26, with the right sign in 48 of 62 changes over 0.1 eV. Whether the flat cluster of six is the lower gave the observed wetting in 50 of 59 pairs, and wrongly said 'wets' in 9 and 'does not wet' in 0, while guessing that metals alone are wetted gets 50. No nitride, silica or passivated face was among these. A search of twice the effort from another seed, on 25 random pairs of this sort, ended over 0.1 eV lower for 8 of 129 structures and as much higher for 1 (by at most 1.2 eV, or 11% of that one's binding against free atoms). It found 6 forms that the first hadn't, and missed 3. With a denser mesh (and a metal one layer thicker) or a wider sheet, the binding per atom of 12 clusters of four against free atoms moved by at most 0.09 eV (2%). Heaped less flat moved by at most 0.11 eV (10% of its mean size), but for one case whose new search missed the lowest heap, by 2.0 eV.", "doubts": ["Some of these results are doubtful; see the notes after them."], "energies_eV": {"binding per atom, against lone adatoms": {"PBEsol": 0.57, "r²SCAN+rVV10": 0.64, "RPBE": 0.68}, "binding of the last atom, against a lone adatom": {"PBEsol": 1.11, "r²SCAN+rVV10": 1.12, "RPBE": 1.14}, "energy per atom over the bulk metal": {"PBEsol": 1.69, "r²SCAN+rVV10": 1.74, "RPBE": 1.69}, "binding per atom, against free atoms": {"PBEsol": 5.43, "r²SCAN+rVV10": 4.24, "RPBE": 3.96}}, "agreement_on_the_sign": {"binding per atom, against lone adatoms": "all 3 methods agree"}, "forms_not_found": {"heaped": "The potentials' search gave no heaped structure, so DFT tried none."}, "reacted_over_the_lowest_intact_in_PBEsol_eV": -0.23, "structures_in_PBEsol": {"surface_cell_ang": [[12.01, 0.0], [0.0, 12.01]], "flat": {"shape": "planar", "raised_atoms": 0, "distances_between_neighbours_ang": [2.37, 2.37, 3.29], "each_atom's_nearest_in_the_slab_ang": ["Mo 2.45, Mo 2.56", "N 1.99", "Mo 2.45, Mo 2.56"], "heights_over_the_clean_slab's_highest_atom_but_H_ang": [1.44, 1.66, 1.44], "largest_move_of_a_slab_atom_but_H_ang": 0.33, "bader_charge_e": 0.17, "atoms'_Hirshfeld_moments_muB": [0.0, 0.0, 0.0], "moment_of_the_cell_muB": 0.0, "work_function_eV": 3.85, "binding_within_the_cluster_lifted_off_and_frozen_eV": 6.03, "binding_of_that_frozen_cluster_to_the_slab_eV": 10.27, "distance_to_its_periodic_image_ang": 9.7, "atoms_from_its_middle_ang": ["Mo -1.56 -0.77 -0.07", "Mo 0.80 -0.79 0.15", "Mo 0.77 1.56 -0.07"], "nearest_slab_atoms_ang": ["N 1.12 -1.12 -1.79", "Mo -0.60 0.60 -1.86", "Mo -0.66 -2.52 -1.72", "Mo 2.52 0.66 -1.72", "Mo -0.44 3.51 -1.77", "Mo -3.51 0.44 -1.77", "Mo 2.46 3.47 -1.80", "Mo -3.47 -2.46 -1.81", "Mo 2.56 -2.56 -1.90", "N -2.10 2.10 -1.70"]}, "reacted": {"shape": "planar", "distances_between_neighbours_ang": [2.37, 2.4, 2.82], "each_atom's_nearest_in_the_slab_ang": ["Mo 2.51, Mo 2.54", "N 1.94", "N 1.98"], "heights_over_the_clean_slab's_highest_atom_but_H_ang": [1.56, 1.83, 1.71], "slab_bonds_parted": {"Mo–N": 3}, "largest_move_of_a_slab_atom_but_H_ang": 1.55, "bader_charge_e": 0.65, "atoms'_Hirshfeld_moments_muB": [0.0, 0.0, 0.0], "moment_of_the_cell_muB": 0.0, "work_function_eV": 3.71, "distance_to_its_periodic_image_ang": 9.2, "atoms_from_its_middle_ang": ["Mo 0.04 1.28 -0.14", "Mo 1.39 -0.69 0.13", "Mo -1.43 -0.58 0.01"], "nearest_slab_atoms_ang": ["N -0.01 -1.85 -0.55", "Mo -1.50 0.73 -2.09", "Mo 1.73 0.76 -1.92", "Mo -1.41 -2.37 -1.93", "Mo 1.51 -2.28 -1.99", "Mo -1.35 3.66 -1.97"]}}, "lone_adatom": {"binding_against_the_free_atom_eV": {"PBEsol": 4.87, "r²SCAN+rVV10": 3.61, "RPBE": 3.28}, "in_PBEsol": {"each_atom's_nearest_in_the_slab_ang": ["Mo 2.49, Mo 2.49, Mo 2.53, Mo 2.54"], "heights_over_the_clean_slab's_highest_atom_but_H_ang": [1.08], "largest_move_of_a_slab_atom_but_H_ang": 0.11, "bader_charge_e": -0.1, "atoms'_Hirshfeld_moments_muB": [0.0], "moment_of_the_cell_muB": 0.0, "work_function_eV": 3.79}}, "free_atom's_unpaired_electrons": {"PBEsol": 6.0, "r²SCAN+rVV10": 6.0, "RPBE": 6.0}, "bulk_metal_cohesive_energy_eV": {"PBEsol": 7.12, "r²SCAN+rVV10": 5.99, "RPBE": 5.65}, "clean_slab_in_PBEsol": {"work_function_eV": 3.91}, "other_runs": "Those of the lone adatom, the clean slab and the other references are in this pair's record of two atoms, and each smaller cluster's in its own.", "notes_on_the_results": {"doubts": ["With 2 and 3 Mo a reacted structure lies lower in PBEsol, so the intact ones that the energies use are only metastable.", "The program questioned the state or energy of the flat cluster of 2 in r²SCAN+rVV10 (reoriented_spins).", "The clean slab is magnetic in r²SCAN+rVV10, which may be an artefact, and the energies there include whatever of that magnetism the metal quenches."]}, "run_times": ["relaxations with a learned potential, and not DFT, 3 runs (99 atoms): 1 to 20 s each on one shared H100.", "search for a cluster's structures on the learned potential PET-MAD-S v1.6.0 (99 atoms): 631 s on 8 vCPUs (AMD EPYC).", "search for a cluster's structures on the learned potential PET-OMat-S v1.0.0 (99 atoms): 475 s on 8 vCPUs (AMD EPYC).", "PBEsol points of a first look at a cluster, in the DFT code, 4 runs (99 atoms): 103 to 189 s each on 16 vCPUs (AMD EPYC).", "PBEsol points of a first look at a cluster (first steps chosen on PET-MAD-S v1.6.0, corrected to them), in the DFT code (99 atoms): 194 s on 16 vCPUs (AMD EPYC).", "PBEsol points of a first look at a cluster (first steps chosen on PET-OMat-S v1.0.0, corrected to them), in the DFT code, 4 runs (99 atoms): 138 to 261 s each on 16 vCPUs (AMD EPYC, Intel Xeon).", "PBEsol points that relax a cluster (first steps chosen on PET-OMat-S v1.0.0, corrected to them), in the DFT code, 3 runs (99 atoms): 54 to 408 s each on 8 vCPUs (AMD EPYC, Intel Xeon).", "PBEsol points that relax a cluster (first steps chosen on PET-MAD-S v1.6.0, corrected to them), in the DFT code (99 atoms): 331 s on 8 vCPUs (Intel Xeon).", "PBEsol points that relax a cluster, with the search for lower states (first steps chosen on PET-OMat-S v1.0.0, corrected to them), in the DFT code, 3 runs (99 atoms): 294 to 412 s each on 32 vCPUs (AMD EPYC).", "r²SCAN+rVV10 points that relax a cluster, with the search for lower states (first steps chosen on PET-OMat-S v1.0.0, corrected to them), in the DFT code (99 atoms): 2,123 s on 32 vCPUs (Intel Xeon).", "RPBE points that relax a cluster, with the search for lower states (first steps chosen on PET-OMat-S v1.0.0, corrected to them), in the DFT code (99 atoms): 447 s on 32 vCPUs (AMD EPYC).", "PBEsol single points of a cluster lifted off its slab, with the search for lower states, in the DFT code (3 atoms): 68 s on 8 vCPUs (Intel Xeon)."]}